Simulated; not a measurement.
{"series": "Adsorption of NO on layered materials", "what_changes": "the material", "about": "These values are gathered from the members' own records, and the series may have further members that aren't given here. A pair of members is compared in the methods that have both. The methods disagree on it if two put it in opposite orders, each by more than any stated margin, and it's otherwise too close to tell if one is within that margin. Signs are counted likewise. A percentage is null where the mean size is within the margin. Agreement between methods doesn't show that they're right.", "quantities": [{"quantity": "adsorption energy, in eV", "methods_and_checks": ["Plane-wave PAW DFT, with one adsorbate in a periodic slab's cell. A learned potential proposed the poses, r²SCAN+rVV10 relaxed the best, and the other functionals took its lowest structure, which they relaxed again on metals and left as it was elsewhere, so another form may be lower in them. Each value is for the lowest structure found in which the adsorbate stays whole, counted from the clean slab and the free adsorbate, and is negative for binding. A member that reacted in every start, or in effect in its lowest structure, is missing. Reactions weren't searched for and no barrier was calculated, so a member with no remark on a lower product may be only metastable too. Members can also differ in their cell, as each one's coverage shows, and unlike surfaces in their slab's thickness and in how fully they're ended."], "members": [{"member": "a free sheet of graphene", "note": "0.8 per nm²; no bond to the surface; its class is unchecked against measurements", "r²SCAN+rVV10": -0.16, "rev-vdW-DF2": -0.14, "RPBE-D3": -0.12}, {"member": "a free monolayer of h-BN", "note": "0.7 per nm²; no bond to the surface; its class is unchecked against measurements", "r²SCAN+rVV10": -0.15, "rev-vdW-DF2": -0.14, "RPBE-D3": -0.13, "HSE06-D3": -0.11, "ωB97M-V": -0.13}, {"member": "a free monolayer of MoS₂", "note": "0.7 per nm²; no bond to the surface; its class is unchecked against measurements", "r²SCAN+rVV10": -0.13, "rev-vdW-DF2": -0.14, "RPBE-D3": -0.13, "HSE06-D3": -0.14, "ωB97M-V": -0.12}, {"member": "a free monolayer of WS₂", "note": "0.7 per nm²; no bond to the surface; its class is unchecked against measurements", "r²SCAN+rVV10": -0.13, "rev-vdW-DF2": -0.13, "RPBE-D3": -0.13, "HSE06-D3": -0.15, "ωB97M-V": -0.12}, {"member": "a free monolayer of WSe₂", "note": "0.7 per nm²; no bond to the surface; its class is unchecked against measurements", "r²SCAN+rVV10": -0.14, "rev-vdW-DF2": -0.13, "RPBE-D3": -0.14, "HSE06-D3": -0.15, "ωB97M-V": -0.12}], "agreement": {"margin": 0.05, "all methods": {"on_each_member's_sign": {"agree": 5, "disagree": 0}, "on_each_pair's_order": {"agree": 0, "disagree": 0, "too_close_to_tell": 10}}, "rev-vdW-DF2 against r²SCAN+rVV10": {"on_each_member's_sign": {"agree": 5, "disagree": 0}, "on_each_pair's_order": {"agree": 0, "disagree": 0, "too_close_to_tell": 10}, "mean_difference": 0.006, "mean_absolute_difference_as_percent_of_the_mean_size": 7.0, "mean_absolute_difference_in_changes_between_members_as_percent_of_their_mean_size": null}, "RPBE-D3 against r²SCAN+rVV10": {"on_each_member's_sign": {"agree": 5, "disagree": 0}, "on_each_pair's_order": {"agree": 0, "disagree": 0, "too_close_to_tell": 10}, "mean_difference": 0.012, "mean_absolute_difference_as_percent_of_the_mean_size": 8.5, "mean_absolute_difference_in_changes_between_members_as_percent_of_their_mean_size": null}, "HSE06-D3 against r²SCAN+rVV10": {"on_each_member's_sign": {"agree": 4, "disagree": 0}, "on_each_pair's_order": {"agree": 0, "disagree": 0, "too_close_to_tell": 6}, "mean_difference": 0.0, "mean_absolute_difference_as_percent_of_the_mean_size": 14.5, "mean_absolute_difference_in_changes_between_members_as_percent_of_their_mean_size": null}, "ωB97M-V against r²SCAN+rVV10": {"on_each_member's_sign": {"agree": 4, "disagree": 0}, "on_each_pair's_order": {"agree": 0, "disagree": 0, "too_close_to_tell": 6}, "mean_difference": 0.015, "mean_absolute_difference_as_percent_of_the_mean_size": 10.9, "mean_absolute_difference_in_changes_between_members_as_percent_of_their_mean_size": null}}}]}